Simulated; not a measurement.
{"formula": "CuAl5Se8", "space_group": "C2", "property": "effective masses", "method": {"name": "r²SCAN without spin–orbit coupling or phonons, as the bare bands' conductivity masses, averaged over each edge's carriers at 300 K", "program": "The DFT code and BoltzTraP2 26.3.1", "known_error": "In our tests against HSE06 with spin–orbit coupling, r²SCAN's mean masses were 8% off for the electrons of 12 semiconductors and 13% off for the holes of nine, which were mostly too light."}, "notes": ["A carrier's mass is the harmonic mean over directions.", "The distance to the next band is the least at one k-point, among the states within 0.1 eV of the edge.", "Coordinates of k are in the reciprocal axes of the conventional cell.", "The remaining notes are on the crystal's structure and ground state.", "r²SCAN puts Cu's and Ag's filled d levels too high, so such a compound's gap is typically 0.6 to 1.1 eV too narrow, and can close."], "values": {"electron_mass_mₑ": 0.28, "electron_masses_by_direction_mₑ": {"along c": 0.17, "along b": 0.4, "along a": 0.41}, "electron_density_of_states_mass_mₑ": 0.29, "effective_density_of_conduction_states_at_300_K_per_cm3": 3.9e+18, "conduction_bottom_at": "Γ", "distance_to_the_next_conduction_band_eV": 0.19, "hole_mass_mₑ": 1.7, "hole_masses_by_direction_mₑ": {"along a": 0.78, "along b": 3.5, "along c": 4.2}, "hole_density_of_states_mass_mₑ": 3.8, "effective_density_of_valence_states_at_300_K_per_cm3": 1.9e+20, "valence_top_at": "zone-boundary point k = (0, 0, 0.5)", "distance_to_the_next_valence_band_eV": 0.01}, "structure": {"cell": {"a": 7.825, "b": 10.919, "c": 7.829, "beta": 90.22}, "sites": [["Cu", "2a", 0, 0, 0], ["Al", "2a", 0, 0.5138, 0], ["Al", "2b", 0, 0.502, 0.5], ["Al", "2b", 0, 0.9884, 0.5], ["Al", "4c", 0.2379, 0.7514, 0.2439], ["Se", "4c", 0.0023, 0.3729, 0.2481], ["Se", "4c", 0.0131, 0.8698, 0.7503], ["Se", "4c", 0.2462, 0.1287, 0.4942], ["Se", "4c", 0.2479, 0.1322, 0.0074]], "relaxed_in": "r²SCAN", "starting_structure": "a guess, made by putting other elements into another crystal's structure, and relaxing or resizing it with learned potentials"}, "ground_state": {"method": "r²SCAN", "program": "dft", "energy_above_hull_meV_per_atom": 0, "magnetic_order": "none"}, "notes_on_the_results": {"notes": ["The valence band comes within 0.02 eV of its top at Γ too."]}, "run_times": {"this_property": ["r²SCAN single point with band energies, 6 runs (14 atoms, 30 k-points): from 12 s (bands at 55 k-points) to 58 s (bands at 320 k-points) on 16 vCPUs (AMD EPYC), summing to 3.7 min.", "BoltzTraP2, band interpolation and Boltzmann transport (14 atoms, 6 bands, 643 irreducible k-points): 48 s on 4 vCPUs (AMD EPYC).", "Together these used 63 vCPU-minutes."]}}